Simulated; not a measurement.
{"subject": "Diffusion of Rh's own atoms along the Σ5 (310)[001] symmetric tilt boundary of Rh (fcc)", "series": ["Solutes and the host's own atoms diffusing along the Σ5 (310)[001] symmetric tilt boundary of Rh (fcc), in which the moving element changes", "Diffusion of the host's own atoms along grain boundaries of Rh (fcc), in which the boundary changes", "Diffusion of the host's own atoms along the Σ5 (310)[001] symmetric tilt boundary of metals, in which the host changes"], "method": "Plane-wave PAW r²SCAN, at a cutoff of 450 eV, with no spin–orbit coupling, zero-point energy, tunnelling or entropy. The periodic cell has 152 sites and one defect, 9.7 Å from its images. Its size is fixed, as are the atoms at its second boundary, 11.8 Å away. The perfect crystal's cell has 108 sites, and meshes that are about as dense. A learned potential proposed the defect's forms and the hops between them, some of several atoms at once, within about 4.5 Å of the boundary. An optimiser of ours then relaxed on r²SCAN's forces the forms that might be lowest, and the forms and saddles of the lowest routes, aiming at 0.03 eV/Å, on 4 k-points and with a Gaussian smearing of 0.25 eV. Those runs had no spin. Each relaxed hop was traced from end to end, in steps that move no atom by more than about 1 Å, so a short one may have no points but its ends and its top. No frequencies were calculated. Each energy is a single point on 28 k-points, with a search for lower electronic states, extrapolated from a smearing of 0.15 eV. There the program solves a few k-points and interpolates to the rest, and the search's trials take a coarser mesh. The other methods are such single points on r²SCAN's deciding structures, on 28 k-points, scaled to their own volume of Rh: PBEsol (360 eV, lengths × 0.9943) and RPBE (360 eV, lengths × 1.0142). Lengths, charges and moments are r²SCAN's. A route is a chain of hops that carries the defect on without end, at least partly along the named direction, and its migration barrier is its highest point over that defect's lowest form. An activation energy adds the cost of forming that defect, with the host's atoms taken from or given to the perfect crystal.", "known_errors": "In random cases without a gap, a second search, twice as hard and on another potential, changed the easiest direction's value by 0.03 eV on average (2% of the mean value), and by over 0.1 eV in 4 of 32, and the other direction's by 0.02 eV on average (1% of the mean value), and by over 0.1 eV in 3 of 32. In tests, mostly of metals' grain boundaries, a new search in a cell of about twice the area changed the easiest direction's value by 0.15 eV on average (8% of the mean value), and by over 0.1 eV in 7 of 12, and the other direction's by 0.13 eV on average (6% of the mean value), and by over 0.1 eV in 3 of 11. One ordered boundary or interface at 0 K isn't a real one, which is more disordered and has many routes.", "lab_check": "This sort missed its lab check, of activation energies in metals. Differences between guests in one metal were off by 0.41 eV, or 148% of their measured size. Differences between metals' self-diffusion were off by 0.50 eV, or 54% of their measured size. Most guests' measurements are of the triple product, which includes segregation, and were compared with the route's top over the guest in the perfect crystal. The median of three of our higher-energy boundaries stood for a polycrystal. Each was taken in its easiest direction, though a real polycrystal needs the harder ones too.", "clean_boundary": {"method": "r²SCAN", "crystal": "fcc", "sigma": 5, "disorientation_deg": 36.87, "energy_J_m2": 1.458, "excess_volume_A": 0.35, "work_of_separation_J_m2": 4.14, "roomiest_hole_radius_A": 2.08, "roomiest_hole_radius_in_the_bulk_A": 1.9, "repeat_in_coincidence_cells": 1, "found_by": "A search of 3,467 trials on interatomic potentials, ranked by the learned PET-MAD, varied the grains' slide, the boundary's number of atoms and its repeat, at the crystal's composition. r²SCAN relaxed the lowest candidates, and this is the lowest of those that ended soundly, or the simplest that ties with it."}, "in_the_perfect_crystal": [{"defect": "the Rh vacancy", "searched": {"PET-MAD": {"starts": 5, "forms": 1, "paths": 1}, "r²SCAN": {"forms": 1, "paths": 1}}, "forms": [{"form": "A", "emptiest_Rh_site_before_it_was_emptied": {"neighbours_A": {"Rh": [2.69, 2.69, 2.69, 2.69, 2.69, 2.69, 2.69, 2.69, 2.69, 2.69, 2.69, 2.69]}, "next_atom_beyond_those_A": 3.8, "Voronoi_volume_A3": 13.7}, "nearest_atom_to_that_site_now_A": 2.64, "over_the_lowest_form_eV": {"r²SCAN": 0.0}}], "formation_energy_eV": {"r²SCAN": 1.81, "PBEsol": 2.05, "RPBE": 1.69}, "main_hops": [{"hop": 1, "between_forms": ["A", "A"], "atoms_that_move_A": [["Rh", 2.6]], "Rh_at_the_top": {"neighbours_A": {"Rh": [2.46, 2.46, 2.46, 2.46, 2.9, 2.9, 2.9, 2.9]}, "next_atom_beyond_those_A": 3.53, "Voronoi_volume_A3": 17.2, "Bader_charge_e": 0.08}, "top_over_its_two_ends_eV": {"r²SCAN": [1.89, 1.89]}, "top_over_the_lowest_form_eV": {"r²SCAN": 1.89}}], "lowest_route_in_any_direction": {"hops_in_a_repeat": 1, "repeat_A": 2.69, "highest_hop": 1, "migration_barrier_eV": {"r²SCAN": 1.89, "PBEsol": 2.03, "RPBE": 1.74}}}, {"defect": "the Rh interstitial", "searched": {"PET-MAD": {"starts": 40, "forms": 3, "paths": 820}, "r²SCAN": {"forms": 3, "paths": 1, "further_tops_looked_at": 4}}, "forms": [{"form": "A", "Rh_atom_farthest_off_a_site": {"neighbours_A": {"Rh": [2.32, 2.32, 2.32, 2.32, 2.32, 2.32]}, "next_atom_beyond_those_A": 3.26, "Voronoi_volume_A3": 12.1, "from_the_nearest_Rh_site_A": 1.9, "Bader_charge_e": -0.0}, "host_atoms_well_off_their_sites": 1, "over_the_lowest_form_eV": {"r²SCAN": 0.0}}, {"form": "B", "Rh_atom_farthest_off_a_site": {"neighbours_A": {"Rh": [2.17, 2.36, 2.36, 2.37, 2.37, 2.73, 2.86, 2.87, 2.88, 2.88]}, "next_atom_beyond_those_A": 3.76, "Voronoi_volume_A3": 12.3, "from_the_nearest_Rh_site_A": 1.09, "Bader_charge_e": -0.01}, "host_atoms_well_off_their_sites": 2, "over_the_lowest_form_eV": {"r²SCAN": 0.24}}], "formation_energy_eV": {"r²SCAN": 6.5, "PBEsol": 7.09, "RPBE": 6.0}, "main_hops": [{"hop": 1, "between_forms": ["B", "A"], "atoms_that_move_A": [["Rh", 0.82]], "Rh_at_the_top": {"neighbours_A": {"Rh": [2.18, 2.33, 2.34, 2.34, 2.35, 2.58]}, "next_atom_beyond_those_A": 2.95, "Voronoi_volume_A3": 12.1, "Bader_charge_e": -0.0}, "top_over_its_two_ends_eV": {"r²SCAN": [0.02, 0.26]}, "top_over_the_lowest_form_eV": {"r²SCAN": 0.26}}], "lowest_route_in_any_direction": {"hops_in_a_repeat": 2, "repeat_A": 3.8, "highest_hop": 1, "migration_barrier_eV": {"r²SCAN": 0.26, "PBEsol": 0.18, "RPBE": 0.2}}}], "at_the_boundary": [{"defect": "the Rh vacancy", "searched": {"PET-MAD": {"starts": 35, "forms": 8, "paths": 49}, "r²SCAN": {"forms": 8, "paths": 3, "further_tops_looked_at": 5}}, "forms": [{"form": "A", "emptiest_Rh_site_before_it_was_emptied": {"height_A": 1.77, "neighbours_A": {"Rh": [2.45, 2.6, 2.63, 2.63, 2.64, 2.64, 2.67, 2.67, 2.72, 2.72]}, "next_atom_beyond_those_A": 3.56, "Voronoi_volume_A3": 14.3}, "nearest_atom_to_that_site_now_A": 2.18, "over_the_lowest_form_eV": {"r²SCAN": 0.0}}, {"form": "B", "emptiest_Rh_site_before_it_was_emptied": {"height_A": 0.58, "neighbours_A": {"Rh": [2.45, 2.59, 2.59, 2.6, 2.61, 2.7, 2.7, 2.72, 2.72]}, "next_atom_beyond_those_A": 3.22, "Voronoi_volume_A3": 14.4}, "nearest_atom_to_that_site_now_A": 2.25, "over_the_lowest_form_eV": {"r²SCAN": 0.16}}, {"form": "C", "emptiest_Rh_site_before_it_was_emptied": {"height_A": 4.11, "neighbours_A": {"Rh": [2.64, 2.67, 2.67, 2.68, 2.68, 2.68, 2.68, 2.69, 2.69, 2.7, 2.71, 2.71]}, "next_atom_beyond_those_A": 3.69, "Voronoi_volume_A3": 13.7}, "nearest_atom_to_that_site_now_A": 2.53, "over_the_lowest_form_eV": {"r²SCAN": 0.23}}, {"form": "D", "emptiest_Rh_site_before_it_was_emptied": {"height_A": 0.58, "neighbours_A": {"Rh": [2.45, 2.59, 2.59, 2.6, 2.61, 2.7, 2.7, 2.72, 2.72]}, "next_atom_beyond_those_A": 3.22, "Voronoi_volume_A3": 14.4}, "nearest_atom_to_that_site_now_A": 2.21, "over_the_lowest_form_eV": {"r²SCAN": 0.23}}, {"form": "E", "emptiest_Rh_site_before_it_was_emptied": {"height_A": 0.99, "neighbours_A": {"Rh": [2.7, 2.7, 2.72, 2.72, 2.72, 2.72, 2.73, 2.73, 2.73, 2.77]}, "next_atom_beyond_those_A": 3.31, "Voronoi_volume_A3": 16.0}, "nearest_atom_to_that_site_now_A": 2.67, "over_the_lowest_form_eV": {"r²SCAN": 0.26}}, {"form": "F", "emptiest_Rh_site_before_it_was_emptied": {"height_A": 2.85, "neighbours_A": {"Rh": [2.61, 2.64, 2.68, 2.68, 2.69, 2.7, 2.7, 2.7, 2.71, 2.71, 2.73, 2.73]}, "next_atom_beyond_those_A": 3.76, "Voronoi_volume_A3": 13.8}, "nearest_atom_to_that_site_now_A": 2.46, "over_the_lowest_form_eV": {"r²SCAN": 0.27}}, {"form": "G", "emptiest_Rh_site_before_it_was_emptied": {"height_A": 2.27, "neighbours_A": {"Rh": [2.59, 2.59, 2.67, 2.67, 2.68, 2.68, 2.69, 2.7, 2.71, 2.71, 2.73]}, "next_atom_beyond_those_A": 3.31, "Voronoi_volume_A3": 14.2}, "nearest_atom_to_that_site_now_A": 2.42, "over_the_lowest_form_eV": {"r²SCAN": 0.31}}, {"form": "H", "emptiest_Rh_site_before_it_was_emptied": {"height_A": 3.48, "neighbours_A": {"Rh": [2.63, 2.63, 2.67, 2.67, 2.68, 2.69, 2.69, 2.69, 2.69, 2.7, 2.7, 2.77]}, "next_atom_beyond_those_A": 3.8, "Voronoi_volume_A3": 13.7}, "nearest_atom_to_that_site_now_A": 2.49, "over_the_lowest_form_eV": {"r²SCAN": 0.51}}], "formation_energy_eV": {"r²SCAN": 1.35, "PBEsol": 1.47, "RPBE": 1.23}, "main_hops": [{"hop": 1, "between_forms": ["A", "B"], "atoms_that_move_A": [["Rh", 1.98]], "Rh_at_the_top": {"height_A": 0.51, "neighbours_A": {"Rh": [2.53, 2.55, 2.55, 2.81, 2.82]}, "next_atom_beyond_those_A": 3.1, "Voronoi_volume_A3": 18.4, "Bader_charge_e": 0.05}, "top_over_its_two_ends_eV": {"r²SCAN": [0.63, 0.47]}, "top_over_the_lowest_form_eV": {"r²SCAN": 0.63}}, {"hop": 2, "between_forms": ["A", "G"], "atoms_that_move_A": [["Rh", 2.64]], "Rh_at_the_top": {"height_A": 1.59, "neighbours_A": {"Rh": [2.44, 2.5, 2.51, 2.63, 2.66, 2.81, 2.88, 3.02]}, "next_atom_beyond_those_A": 3.17, "Voronoi_volume_A3": 16.8, "Bader_charge_e": 0.04}, "top_over_its_two_ends_eV": {"r²SCAN": [0.8, 0.5]}, "top_over_the_lowest_form_eV": {"r²SCAN": 0.8}}, {"hop": 3, "between_forms": ["A", "B"], "atoms_that_move_A": [["Rh", 2.33]], "Rh_at_the_top": {"height_A": 1.11, "neighbours_A": {"Rh": [2.43, 2.44, 2.44]}, "next_atom_beyond_those_A": 2.82, "Voronoi_volume_A3": 17.5, "Bader_charge_e": 0.03}, "top_over_its_two_ends_eV": {"r²SCAN": [0.85, 0.69]}, "top_over_the_lowest_form_eV": {"r²SCAN": 0.85}}], "lowest_route_along_[001]": {"hops_in_a_repeat": 2, "repeat_A": {"[001]": 3.8, "[1-30]": 0.0}, "highest_hop": 2, "migration_barrier_eV": {"r²SCAN": 0.8, "PBEsol": 0.89, "RPBE": 0.76}}, "lowest_route_along_[1-30]": {"hops_in_a_repeat": 4, "repeat_A": {"[001]": 0.0, "[1-30]": 6.01}, "highest_hop": 3, "migration_barrier_eV": {"r²SCAN": 0.85, "PBEsol": 0.9, "RPBE": 0.77}}}, {"defect": "the Rh interstitial", "searched": {"PET-MAD": {"starts": 82, "forms": 6, "paths": 94}, "r²SCAN": {"forms": 6, "paths": 9, "further_tops_looked_at": 5}}, "forms": [{"form": "A", "Rh_atom_farthest_off_a_site": {"height_A": 1.22, "neighbours_A": {"Rh": [2.45, 2.49, 2.51, 2.52, 2.62, 2.66, 2.75, 2.77, 2.83, 3.1]}, "next_atom_beyond_those_A": 3.41, "Voronoi_volume_A3": 14.4, "from_the_nearest_Rh_site_A": 1.47, "Bader_charge_e": -0.01}, "host_atoms_well_off_their_sites": 4, "over_the_lowest_form_eV": {"r²SCAN": 0.0}}, {"form": "B", "Rh_atom_farthest_off_a_site": {"height_A": 0.17, "neighbours_A": {"Rh": [2.35, 2.5, 2.51, 2.54, 2.58, 2.59, 2.6, 2.76, 2.76, 2.87]}, "next_atom_beyond_those_A": 3.48, "Voronoi_volume_A3": 13.5, "from_the_nearest_Rh_site_A": 1.42, "Bader_charge_e": -0.01}, "host_atoms_well_off_their_sites": 2, "over_the_lowest_form_eV": {"r²SCAN": 0.15}}, {"form": "C", "Rh_atom_farthest_off_a_site": {"height_A": 0.83, "neighbours_A": {"Rh": [2.41, 2.42, 2.46, 2.49, 2.52, 2.57, 2.57, 2.69]}, "next_atom_beyond_those_A": 2.99, "Voronoi_volume_A3": 13.2, "from_the_nearest_Rh_site_A": 1.73, "Bader_charge_e": -0.02}, "host_atoms_well_off_their_sites": 2, "over_the_lowest_form_eV": {"r²SCAN": 0.15}}, {"form": "D", "Rh_atom_farthest_off_a_site": {"height_A": 0.3, "neighbours_A": {"Rh": [2.37, 2.5, 2.51, 2.54, 2.54, 2.58, 2.58, 2.83, 2.84, 2.85]}, "next_atom_beyond_those_A": 3.31, "Voronoi_volume_A3": 13.4, "from_the_nearest_Rh_site_A": 1.63, "Bader_charge_e": -0.02}, "host_atoms_well_off_their_sites": 3, "over_the_lowest_form_eV": {"r²SCAN": 0.21}}, {"form": "E", "Rh_atom_farthest_off_a_site": {"height_A": 0.67, "neighbours_A": {"Rh": [2.23, 2.38, 2.4, 2.5, 2.51, 2.63, 2.75, 2.93]}, "next_atom_beyond_those_A": 3.33, "Voronoi_volume_A3": 14.0, "from_the_nearest_Rh_site_A": 1.21, "Bader_charge_e": 0.02}, "host_atoms_well_off_their_sites": 2, "over_the_lowest_form_eV": {"r²SCAN": 1.86}}, {"form": "F", "Rh_atom_farthest_off_a_site": {"height_A": 0.11, "neighbours_A": {"Rh": [2.35, 2.36, 2.38, 2.38, 2.44, 2.6, 2.79]}, "next_atom_beyond_those_A": 2.97, "Voronoi_volume_A3": 13.6, "from_the_nearest_Rh_site_A": 1.41, "Bader_charge_e": -0.02}, "host_atoms_well_off_their_sites": 2, "over_the_lowest_form_eV": {"r²SCAN": 2.06}}], "formation_energy_eV": {"r²SCAN": 1.1, "PBEsol": 1.17, "RPBE": 1.0}, "main_hops": [{"hop": 1, "between_forms": ["C", "B"], "atoms_that_move_A": [["Rh", 0.67]], "Rh_at_the_top": {"height_A": 1.13, "neighbours_A": {"Rh": [2.35, 2.42, 2.42, 2.49, 2.62, 2.62, 2.76, 2.77, 2.96, 2.97]}, "next_atom_beyond_those_A": 3.53, "Voronoi_volume_A3": 13.7, "Bader_charge_e": -0.0}, "top": "Its higher end, as no barrier was found between the two.", "top_over_its_two_ends_eV": {"r²SCAN": [-0.01, 0.0]}, "top_over_the_lowest_form_eV": {"r²SCAN": 0.15}}, {"hop": 2, "between_forms": ["B", "C"], "atoms_that_move_A": [["Rh", 1.01], ["Rh", 0.98]], "Rh_at_the_top": {"height_A": 0.15, "neighbours_A": {"Rh": [2.54, 2.55, 2.55, 2.69, 2.71, 2.75, 2.76, 2.79, 2.79, 2.81]}, "next_atom_beyond_those_A": 3.28, "Voronoi_volume_A3": 15.3, "Bader_charge_e": 0.0}, "top_over_its_two_ends_eV": {"r²SCAN": [0.07, 0.06]}, "top_over_the_lowest_form_eV": {"r²SCAN": 0.21}}, {"hop": 3, "between_forms": ["A", "B"], "atoms_that_move_A": [["Rh", 1.22], ["Rh", 1.18]], "Rh_at_the_top": {"height_A": 1.61, "neighbours_A": {"Rh": [2.45, 2.46, 2.46, 2.48, 2.57, 2.63, 2.66, 2.87]}, "next_atom_beyond_those_A": 3.09, "Voronoi_volume_A3": 14.2, "Bader_charge_e": 0.01}, "top_over_its_two_ends_eV": {"r²SCAN": [0.27, 0.12]}, "top_over_the_lowest_form_eV": {"r²SCAN": 0.27}}], "lowest_route_along_[001]": {"hops_in_a_repeat": 2, "repeat_A": {"[001]": 3.8, "[1-30]": 0.0}, "highest_hop": 3, "migration_barrier_eV": {"r²SCAN": 0.27, "PBEsol": 0.27, "RPBE": 0.23}}, "lowest_route_along_[1-30]": {"hops_in_a_repeat": 4, "repeat_A": {"[001]": 0.0, "[1-30]": 6.01}, "highest_hop": 2, "migration_barrier_eV": {"r²SCAN": 0.21, "PBEsol": 0.26, "RPBE": 0.21}}}], "result": {"in the perfect crystal": {"carried_in_r²SCAN_by": "the Rh vacancy", "activation_energy_eV": {"r²SCAN": 3.7, "PBEsol": 4.07, "RPBE": 3.44}}, "along [001]": {"carried_in_r²SCAN_by": "the Rh interstitial", "activation_energy_eV": {"r²SCAN": 1.37, "PBEsol": 1.44, "RPBE": 1.24}}, "along [1-30]": {"carried_in_r²SCAN_by": "the Rh interstitial", "activation_energy_eV": {"r²SCAN": 1.32, "PBEsol": 1.43, "RPBE": 1.22}}, "easiest_direction_less_the_perfect_crystal_eV": {"r²SCAN": -2.38, "PBEsol": -2.64, "RPBE": -2.22}, "agreement": "The methods agree on the sign. In r²SCAN, PBEsol and RPBE the activation energy is lower along the boundary. They span 0.42 eV, or 16% of the largest.", "log10_rates": {"about": "The common logarithm of (kT/h) exp(−E/kT), per second, with that activation energy as E. The prefactor is assumed, and entropies and correlation are left out, so it may be off by a few powers of ten.", "at_100_C": {"easiest direction": {"r²SCAN": -4.9, "PBEsol": -6.4, "RPBE": -3.6, "spread": 2.8}, "perfect crystal": {"r²SCAN": -37.1, "PBEsol": -42.1, "RPBE": -33.6, "spread": 8.5}}, "at_400_C": {"easiest direction": {"r²SCAN": 3.3, "PBEsol": 2.4, "RPBE": 4.0, "spread": 1.6}, "perfect crystal": {"r²SCAN": -14.6, "PBEsol": -17.3, "RPBE": -12.6, "spread": 4.7}}}}, "structures": {"of": "the Rh interstitial, at the boundary, relaxed in r²SCAN", "cell_A": [[7.6012, 6.0093, 0.0], [-7.6012, 6.0093, 0.0], [0.0, 0.0, 23.541]], "boundary_at_z_A": 11.77, "symbols": "Rh Rh Rh Rh Rh Rh Rh Rh Rh Rh Rh Rh Rh Rh Rh Rh Rh Rh Rh Rh Rh Rh Rh Rh Rh Rh Rh Rh Rh Rh Rh Rh Rh Rh Rh Rh Rh Rh Rh Rh Rh Rh Rh Rh Rh Rh Rh Rh Rh Rh Rh Rh Rh Rh Rh Rh Rh Rh Rh Rh Rh Rh Rh Rh Rh Rh Rh Rh Rh Rh Rh Rh Rh Rh Rh Rh Rh Rh Rh Rh Rh Rh Rh Rh Rh Rh Rh Rh Rh Rh Rh Rh Rh Rh Rh Rh Rh Rh Rh Rh Rh Rh Rh Rh Rh Rh Rh Rh Rh Rh Rh Rh Rh Rh Rh Rh Rh Rh Rh Rh Rh Rh Rh Rh Rh Rh Rh Rh Rh Rh Rh Rh Rh Rh Rh Rh Rh Rh Rh Rh Rh Rh Rh Rh Rh Rh Rh Rh Rh Rh Rh Rh Rh", "lowest_form_A": [[-1.9, 8.8, 0.58], [-3.8, 6.89, 0.99], [-1.9, 11.11, 1.77], [-1.9, 8.11, 21.77], [-3.8, 9.9, 22.55], [-1.9, 11.8, 22.96], [1.9, 2.79, 0.58], [0.0, 0.88, 0.99], [1.9, 5.11, 1.77], [1.9, 2.1, 21.77], [0.0, 3.89, 22.55], [1.9, 5.79, 22.96], [1.9, 8.8, 0.58], [0.0, 6.89, 0.99], [1.9, 11.11, 1.77], [1.9, 8.11, 21.77], [0.0, 9.9, 22.55], [1.9, 11.8, 22.96], [5.7, 8.8, 0.58], [3.8, 6.89, 0.99], [5.7, 11.11, 1.77], [5.7, 8.11, 21.77], [3.8, 9.9, 22.55], [5.7, 11.8, 22.96], [-3.8, 9.31, 2.26], [-1.9, 7.51, 2.84], [-3.81, 11.71, 3.47], [-1.9, 9.9, 4.1], [-3.79, 8.1, 4.67], [-1.9, 6.3, 5.26], [-3.81, 10.51, 5.84], [-1.9, 8.69, 6.5], [-3.79, 6.9, 7.1], [-1.9, 11.08, 7.62], [-3.83, 9.3, 8.16], [-1.9, 7.63, 9.09], [-3.83, 11.78, 9.34], [-3.84, 7.52, 11.74], [-1.9, 5.94, 11.2], [-1.9, 9.25, 12.57], [-3.8, 11.13, 12.83], [-1.9, 6.88, 13.56], [-3.86, 8.74, 14.13], [-1.9, 10.54, 14.74], [-3.81, 6.32, 15.28], [-1.9, 8.12, 15.91], [-3.81, 9.92, 16.51], [-1.9, 11.71, 17.09], [-3.81, 7.51, 17.67], [-1.9, 9.32, 18.3], [-3.8, 11.12, 18.89], [-1.9, 6.89, 19.44], [-3.8, 8.7, 20.07], [-1.9, 10.52, 20.7], [-3.8, 6.3, 21.28], [-0.0, 3.3, 2.25], [1.9, 1.5, 2.84], [-0.0, 5.69, 3.47], [1.89, 3.88, 4.09], [0.01, 2.1, 4.65], [1.91, 0.3, 5.24], [-0.02, 4.5, 5.87], [1.88, 2.68, 6.47], [0.0, 0.89, 7.02], [1.87, 5.1, 7.61], [-0.0, 3.26, 8.24], [1.94, 1.46, 8.91], [0.01, 5.69, 9.49], [1.83, 3.83, 9.95], [-0.02, 2.04, 10.77], [1.76, 0.05, 11.19], [1.86, 3.26, 12.35], [0.0, 5.09, 12.84], [1.87, 0.92, 13.53], [-0.01, 2.7, 14.06], [1.89, 4.51, 14.67], [-0.01, 0.3, 15.28], [1.88, 2.11, 15.91], [-0.01, 3.91, 16.48], [1.91, 5.7, 17.07], [-0.01, 1.5, 17.68], [1.9, 3.31, 18.3], [-0.0, 5.1, 18.87], [1.9, 0.89, 19.45], [-0.0, 2.7, 20.07], [1.9, 4.51, 20.7], [0.0, 0.3, 21.29], [0.0, 9.31, 2.26], [1.9, 7.51, 2.84], [0.0, 11.7, 3.47], [1.9, 9.89, 4.09], [-0.01, 8.1, 4.67], [1.88, 6.31, 5.24], [0.0, 10.51, 5.84], [1.91, 8.69, 6.47], [-0.02, 6.91, 7.1], [1.92, 11.11, 7.61], [0.02, 9.3, 8.16], [1.86, 7.47, 8.91], [0.02, 11.78, 9.34], [1.97, 9.84, 9.95], [0.03, 7.51, 11.74], [2.03, 6.06, 11.18], [1.94, 9.27, 12.35], [-0.02, 11.13, 12.83], [1.92, 6.92, 13.53], [0.05, 8.74, 14.13], [1.9, 10.52, 14.67], [0.0, 6.32, 15.28], [1.92, 8.12, 15.91], [0.0, 9.92, 16.51], [1.89, 11.71, 17.07], [0.0, 7.51, 17.67], [1.9, 9.32, 18.3], [-0.0, 11.12, 18.89], [1.9, 6.9, 19.45], [-0.0, 8.7, 20.07], [1.9, 10.52, 20.7], [0.0, 6.3, 21.28], [3.8, 9.31, 2.24], [5.7, 7.5, 2.84], [3.8, 11.7, 3.47], [5.7, 9.89, 4.09], [3.79, 8.11, 4.65], [5.7, 6.32, 5.24], [3.82, 10.51, 5.87], [5.7, 8.7, 6.47], [3.79, 6.9, 7.02], [5.7, 11.14, 7.68], [3.8, 9.27, 8.24], [5.7, 7.44, 8.86], [3.79, 11.7, 9.49], [5.7, 9.8, 9.93], [3.82, 8.05, 10.77], [5.7, 5.98, 11.11], [5.7, 9.24, 12.34], [3.79, 11.1, 12.84], [5.7, 6.91, 13.48], [3.8, 8.71, 14.06], [5.7, 10.5, 14.65], [3.8, 6.31, 15.28], [5.7, 8.11, 15.88], [3.81, 9.92, 16.48], [5.7, 11.71, 17.05], [3.8, 7.51, 17.68], [5.7, 9.32, 18.29], [3.8, 11.11, 18.86], [5.7, 6.9, 19.46], [3.8, 8.7, 20.07], [5.7, 10.52, 20.7], [3.8, 6.31, 21.29], [-3.22, 9.65, 10.54], [-0.57, 9.65, 10.56]], "top_of_the_easiest_route_A": [[-1.9, 8.8, 0.58], [-3.8, 6.89, 0.99], [-1.9, 11.11, 1.77], [-1.9, 8.11, 21.77], [-3.8, 9.9, 22.55], [-1.9, 11.8, 22.96], [1.9, 2.79, 0.58], [0.0, 0.88, 0.99], [1.9, 5.11, 1.77], [1.9, 2.1, 21.77], [0.0, 3.89, 22.55], [1.9, 5.79, 22.96], [1.9, 8.8, 0.58], [0.0, 6.89, 0.99], [1.9, 11.11, 1.77], [1.9, 8.11, 21.77], [0.0, 9.9, 22.55], [1.9, 11.8, 22.96], [5.7, 8.8, 0.58], [3.8, 6.89, 0.99], [5.7, 11.11, 1.77], [5.7, 8.11, 21.77], [3.8, 9.9, 22.55], [5.7, 11.8, 22.96], [-3.8, 9.3, 2.25], [-1.9, 7.5, 2.84], [-3.8, 11.69, 3.47], [-1.9, 9.88, 4.08], [-3.81, 8.08, 4.66], [-1.91, 6.28, 5.23], [-3.79, 10.47, 5.86], [-1.88, 8.66, 6.45], [-3.81, 6.87, 7.04], [-1.88, 11.08, 7.64], [-3.77, 9.24, 8.21], [-1.88, 7.43, 8.86], [-3.8, 11.65, 9.41], [-1.9, 9.81, 9.95], [-3.76, 8.03, 10.7], [-1.94, 6.16, 11.17], [-1.94, 9.26, 12.35], [-3.81, 11.16, 12.86], [-2.06, 7.02, 13.56], [-3.8, 8.79, 14.15], [-1.88, 10.54, 14.66], [-3.83, 6.35, 15.29], [-1.9, 8.16, 15.93], [-3.81, 9.96, 16.49], [-1.89, 11.74, 17.06], [-3.82, 7.54, 17.67], [-1.91, 9.35, 18.3], [-3.81, 11.14, 18.87], [-1.91, 6.92, 19.45], [-3.81, 8.72, 20.07], [-1.9, 10.53, 20.7], [-3.8, 6.32, 21.29], [0.0, 3.29, 2.26], [1.9, 1.49, 2.84], [0.0, 5.67, 3.48], [1.9, 3.87, 4.1], [0.0, 2.06, 4.68], [1.9, 0.27, 5.25], [-0.0, 4.46, 5.85], [1.89, 2.65, 6.49], [-0.0, 0.86, 7.1], [1.9, 5.06, 7.6], [-0.0, 3.26, 8.3], [1.88, 1.44, 8.93], [-0.0, 5.69, 9.4], [2.04, 3.82, 9.93], [-0.01, 1.5, 11.62], [2.03, 0.04, 11.18], [2.14, 3.14, 12.32], [-0.01, 5.79, 12.93], [1.89, 0.91, 13.53], [-0.0, 2.8, 14.0], [1.84, 4.58, 14.61], [-0.0, 0.34, 15.26], [1.87, 2.16, 15.88], [-0.0, 3.94, 16.47], [1.89, 5.73, 17.07], [-0.0, 1.53, 17.67], [1.9, 3.33, 18.29], [-0.0, 5.12, 18.88], [1.9, 0.9, 19.44], [-0.0, 2.7, 20.07], [1.9, 4.52, 20.7], [0.0, 0.3, 21.28], [0.0, 9.3, 2.25], [1.9, 7.5, 2.84], [0.0, 11.69, 3.47], [1.9, 9.88, 4.08], [0.0, 8.08, 4.64], [1.91, 6.28, 5.23], [-0.0, 10.48, 5.86], [1.87, 8.66, 6.45], [-0.0, 6.86, 7.02], [1.87, 11.08, 7.64], [-0.0, 9.25, 8.26], [1.88, 7.43, 8.86], [-0.0, 11.66, 9.51], [1.89, 9.81, 9.95], [-0.0, 8.06, 10.81], [1.93, 6.16, 11.17], [1.93, 9.26, 12.35], [-0.0, 11.1, 12.79], [2.04, 7.02, 13.56], [-0.0, 8.73, 14.04], [1.88, 10.53, 14.66], [-0.0, 6.38, 15.38], [1.89, 8.16, 15.93], [-0.0, 9.95, 16.48], [1.89, 11.74, 17.06], [-0.0, 7.56, 17.72], [1.91, 9.35, 18.3], [-0.0, 11.13, 18.88], [1.9, 6.92, 19.45], [-0.0, 8.73, 20.08], [1.9, 10.53, 20.7], [-0.0, 6.31, 21.28], [3.8, 9.3, 2.25], [5.7, 7.5, 2.84], [3.8, 11.69, 3.47], [5.7, 9.88, 4.1], [3.81, 8.08, 4.66], [5.7, 6.28, 5.25], [3.79, 10.47, 5.86], [5.71, 8.66, 6.49], [3.8, 6.87, 7.04], [5.7, 11.07, 7.6], [3.76, 9.24, 8.21], [5.72, 7.44, 8.93], [3.8, 11.65, 9.41], [5.56, 9.83, 9.93], [3.76, 8.03, 10.7], [5.56, 6.04, 11.18], [5.46, 9.16, 12.32], [3.8, 11.16, 12.87], [5.7, 6.92, 13.53], [3.79, 8.79, 14.15], [5.75, 10.59, 14.61], [3.82, 6.35, 15.29], [5.72, 8.17, 15.88], [3.81, 9.96, 16.49], [5.7, 11.74, 17.07], [3.81, 7.54, 17.67], [5.7, 9.34, 18.29], [3.8, 11.14, 18.87], [5.7, 6.91, 19.44], [3.8, 8.72, 20.07], [5.7, 10.53, 20.7], [3.8, 6.32, 21.29], [0.0, 4.04, 11.35]]}, "run_times": ["search for forms and paths on the learned potential PET-MAD, 2 runs (151 to 153 atoms): 792 to 1,288 s each on 16 vCPUs (AMD EPYC).", "r²SCAN relaxations of forms, paths and saddles in the DFT code, 32 runs (107 to 153 atoms): 347 to 4,822 s each on 8 vCPUs (AMD EPYC).", "search for forms and paths on the learned potential PET-MAD, 15 runs (107 to 153 atoms): 3 to 1,868 s each on 8 vCPUs (AMD EPYC, Intel Xeon).", "r²SCAN single point, with a search for lower electronic states, in the DFT code, 17 runs (107 to 153 atoms): 33 to 53 s each on one H200.", "r²SCAN single point, with a search for lower electronic states, in the DFT code, 10 runs (109 to 153 atoms): 35 to 54 s each on one H100.", "PBEsol stresses of the perfect crystal, for its lattice, in the DFT code (1 atoms): 6 s on 16 vCPUs (AMD EPYC).", "PBEsol single point, with a search for lower electronic states, in the DFT code, 3 runs (151 to 153 atoms): 24 to 29 s each on one H100.", "PBEsol single point, with a search for lower electronic states, in the DFT code, 4 runs (151 to 153 atoms): 22 to 24 s each on one H200.", "RPBE stresses of the perfect crystal, for its lattice, in the DFT code (1 atoms): 5 s on 16 vCPUs (AMD EPYC).", "RPBE single point, with a search for lower electronic states, in the DFT code, 7 runs (151 to 153 atoms): 23 to 32 s each on one H200.", "PBEsol single point, with a search for lower electronic states, in the DFT code, 5 runs (107 to 109 atoms): 139 to 403 s each on 8 vCPUs (AMD EPYC).", "RPBE single point, with a search for lower electronic states, in the DFT code, 5 runs (107 to 109 atoms): 245 to 458 s each on 8 vCPUs (AMD EPYC)."]}